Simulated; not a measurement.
{"property": "the binding of an adsorbed atom to a step, and its effect on the step's energy", "crystal": "bcc W", "terrace": "(110)", "step": "the step along [1-11]", "guest": "H", "series": ["Adsorbed atoms at the step along [1-11] on W(110), by the guest", "H adsorbed at steps, by the surface and its step"], "method": "Plane-wave PAW DFT in VASP 6.6.1, in r²SCAN+rVV10, PBEsol and RPBE, with the datasets H and W_sv (made for PBE), a cutoff of 400 eV and 0.3 eV of first-order Methfessel–Paxton smearing, from which the energies are extrapolated to none. In rVV10, b is 11.95. PBEsol relaxed the atoms, keeping their symmetry, until no force passed 0.016 eV/Å, with rough real-space projectors and 8 k-points in the whole zone. Each method's energy is a single point on that structure, stretched to the method's own bulk lattice, on 18 k-points in PBEsol and as dense a mesh in the others. The runs have no spin. There is no spin–orbit, zero-point or thermal term. No reconstruction was tried, though some real faces and edges have one. The slab is a (5 4 -1) vicinal face of 69 atoms, about 5 layers thick with its lowest 33 atoms held, whose terraces are 11.6 Å wide. It has one guest in each 8.2 Å along the steps. All sites share that cell and k-mesh, and the single points have a dipole correction.", "definitions": "The guest was relaxed from 4 hollow, bridge and top sites in the terrace's middle, and from 8 at the step: the hollows beside its edge or its foot, which is the lower terrace's first bare row, and the edge's bridges and tops. Of those starts, 2 were stopped after at most 15 steps, while still moving and over 0.5 eV above the lowest at the same place. Starts that ended alike are listed once, and one that slid to a repeat of a terrace's site nearer to a step is left out, though it can lie lower. Up to three sites at each place, within 0.15 eV of its lowest, then had each method's single point. No vibrations were calculated, so some sites may be saddles. Sites under the surface, at kinks or in place of a host's atom weren't tried, and may lie lower. The binding is the lowest energy in the terrace's middle less the lowest at the step, so a positive one means that the guest gathers at steps. The ratio of occupancies is the Boltzmann factor of that alone, for dilute guests in equilibrium. The change in the step's energy is for moving one guest from the terraces to each 8.2 Å of step. Distances are PBEsol's, with the edge and the terrace's plane taken at the unrelaxed sites, and neighbours' coordinates are along the step, across it towards the lower terrace, and up from the terrace. A change in the work function is from the clean slab's, is converged only to about 0.04 eV, and is left out where a run's density hadn't settled enough for that.", "known_errors": "This method missed our check against 30 observations of whether a guest gathers at steps, which asked it to beat always guessing steps. The sign of r²SCAN+rVV10's binding was right in 27 of the 29 that it was run on, and PBEsol's and RPBE's in 28 of 30, exactly as many as by that guess. Every wrong sign was that of a binding within about 0.06 eV of zero, and r²SCAN+rVV10's for Fe in Pt compared unlike magnetic states. The test is weak: only two of the observed guests stay on terraces, several were seen as rows and not as single atoms, and it doesn't test the binding's size. Those counts are for our usual k-mesh. On a denser one, r²SCAN+rVV10's binding of S on Cu(100) goes from just under zero to 0.02 eV, which makes that sign wrong too. The cell's size is the largest numerical error that we found. In PBEsol tests of guests on Cu, Mo and Ru, terraces about 1.5 times as wide moved the binding by 0.01 to 0.12 eV, which is 5 to 40% of those over 0.1 eV. From five to seven layers, that of Cu in Mo ranged from 0.30 to 0.35 eV. From five to eight, that of In in Cu fell from 0.13 to 0.09 eV, though on a denser k-mesh only from 0.11 to 0.10. Denser meshes moved four guests' bindings by at most 0.02 eV (17%), but that of S on a thinner slab of Cu(100) from 0.03 to 0.06 eV. For 40 guests on Cu and Ag that we chose for their sensitivity to the mesh, one 1.4 times as dense each way as our usual one moved the bindings by a median of 0.03 eV and by at most 0.05 eV, and those over 0.1 eV by 4 to 30%. On Al, a mesh 1.7 times as dense each way as our usual one moved them by up to 0.05 eV, which took that of Ag from 0.25 to 0.20 eV (20%). Relaxing in each method moved those of In and O on Cu, which have no spin, by under 0.01 eV (5%). In r²SCAN+rVV10 it lowered that of Mo in Cu, whose moment differs between methods, by 0.03 eV (19%). Randomly moved starts found no lower site in four cases.", "binding_to_the_step_eV": {"r²SCAN+rVV10": 0.27, "PBEsol": 0.18, "RPBE": 0.26}, "agreement": "The methods agree on its sign, and their range is 37% of their mean.", "lowest_at_the_step": {"r²SCAN+rVV10": "site 2", "PBEsol": "site 2", "RPBE": "site 2"}, "check_of_the_k_mesh": "On the relaxations' mesh, which is about 1.5 times as coarse each way, PBEsol's binding changes by -5 meV (3%), and its energies relative to the terrace by up to 5 meV. The values' own mesh usually errs by much less.", "log10_of_the_ratio_of_the_best_step_site's_occupancy_to_the_best_terrace_site's": {"25 °C": {"r²SCAN+rVV10": 4.5, "PBEsol": 3.0, "RPBE": 4.4}, "200 °C": {"r²SCAN+rVV10": 2.9, "PBEsol": 1.9, "RPBE": 2.8}, "400 °C": {"r²SCAN+rVV10": 2.0, "PBEsol": 1.3, "RPBE": 1.9}}, "change_in_the_step's_energy_at_this_coverage_meV_per_ang": {"r²SCAN+rVV10": -33, "PBEsol": -22, "RPBE": -31}, "clean_step_energy_from_thicker_slabs_meV_per_ang": {"r²SCAN+rVV10": 220, "PBEsol": 209, "RPBE": 180}, "sites": [{"site": 1, "place": "on the terrace", "nearest_atoms": "3 W of the terrace at 1.92 to 2.05 Å", "above_the_terrace's_plane_ang": 1.02, "energy_relative_to_the_lowest_on_the_terrace_eV": {"r²SCAN+rVV10": 0.0, "PBEsol": 0.0, "RPBE": 0.0}, "neighbours_from_the_guest_ang": ["W 1.29 0.91 -1.09", "W -1.47 0.89 -1.07", "W 0.38 -1.70 -1.08", "W -2.37 -1.69 -1.10"]}, {"site": 2, "place": "at the step", "nearest_atoms": "2 W of the edge at 1.89 Å", "beyond_the_edge_ang": 0.45, "above_the_edge_ang": 1.07, "energy_relative_to_the_lowest_on_the_terrace_eV": {"r²SCAN+rVV10": -0.27, "PBEsol": -0.18, "RPBE": -0.26}, "change_in_the_work_function_eV": {"PBEsol": 0.06}, "neighbours_from_the_guest_ang": ["W 1.37 -0.55 -1.18", "W -1.34 -0.58 -1.21"]}, {"site": 3, "place": "at the step", "nearest_atoms": "2 W of the terrace at 1.92 to 2.01 Å and 1 W of the foot at 2.02 Å", "beyond_the_edge_ang": 3.02, "above_the_edge_ang": -1.18, "energy_above_this_place's_lowest_in_the_relaxations_eV": {"PBEsol": 0.25}}, {"site": 4, "place": "at the step", "nearest_atoms": "2 W of the terrace at 1.91 to 2.00 Å and 1 W of the edge at 2.11 Å", "beyond_the_edge_ang": -1.8, "above_the_edge_ang": 1.06, "energy_above_this_place's_lowest_in_the_relaxations_eV": {"PBEsol": 0.27}}, {"site": 5, "place": "at the step", "nearest_atoms": "2 W of the foot at 1.92 to 2.09 Å and 1 W of the terrace at 2.00 Å", "beyond_the_edge_ang": 2.29, "above_the_edge_ang": -1.11, "energy_above_this_place's_lowest_in_the_relaxations_eV": {"PBEsol": 0.4}}], "clean_slab_in_PBEsol": {"work_function_eV": 4.7, "atom_of_the_terrace": {"neighbours_within_3.3_ang": 10, "filled_d_states'_centre_relative_to_the_Fermi_level_eV": -2.42}, "atom_of_the_foot": {"neighbours_within_3.3_ang": 12, "filled_d_states'_centre_relative_to_the_Fermi_level_eV": -2.63}, "atom_of_the_edge": {"neighbours_within_3.3_ang": 8, "filled_d_states'_centre_relative_to_the_Fermi_level_eV": -2.23}}, "bulk_lattices_ang": {"r²SCAN+rVV10": {"a": 3.168}, "PBEsol": {"a": 3.156}, "RPBE": {"a": 3.198}}, "run_times": ["r²SCAN+rVV10 fit of a bulk lattice, in VASP (1 atoms): 93 s on 16 vCPUs (AMD EPYC).", "PBEsol fit of a bulk lattice, in VASP (1 atoms): 35 s on 16 vCPUs (AMD EPYC).", "RPBE fit of a bulk lattice, in VASP (1 atoms): 32 s on 16 vCPUs (AMD EPYC).", "PBEsol relaxation of a slab, in VASP (23 atoms): 814 s on 16 vCPUs (AMD EPYC).", "PBEsol relaxation of a slab, in VASP, 10 runs (70 atoms): 1,267 to 6,348 s each on 32 vCPUs (AMD EPYC).", "PBEsol relaxation of a slab, in VASP, which ended unfinished, 7 runs (70 atoms): 993 to 2,077 s each on 32 vCPUs (AMD EPYC, Intel Xeon).", "PBEsol single point of a slab, in VASP, 4 runs (69 to 70 atoms): 1,030 to 1,494 s each on 32 vCPUs (AMD EPYC, Intel Xeon).", "r²SCAN+rVV10 single point of a slab, in VASP, 2 runs (70 atoms): 1,821 to 2,526 s each on 32 vCPUs (AMD EPYC).", "RPBE single point of a slab, in VASP, 2 runs (70 atoms): 835 to 1,440 s each on 32 vCPUs (AMD EPYC)."]}